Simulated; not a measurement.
{"series": "Selective deposition: MoOF₄ [tetrafluorooxomolybdenum] on a layer of aniline on each surface", "what_changes": "the surface", "about": "These values are gathered from the members' own records, and the series may have further members that aren't given here. A pair of members is compared in the methods that have both. The methods disagree on it if two put it in opposite orders, each by more than any stated margin, and it's otherwise too close to tell if one is within that margin. Signs are counted likewise. A percentage is null where the mean size is within the margin. Agreement between methods doesn't show that they're right.", "quantities": [{"quantity": "the whole precursor's adsorption energy on the full layer, in eV", "methods_and_checks": ["Plane-wave PAW DFT on slabs in the DFT code. Learned potentials proposed the structures, r²SCAN+rVV10 converged them, and any other method is a single point on those. Energies have no zero-point terms. Each member has the fastest of its searched reactions, by transition-state theory at 250 °C and 10 Pa, so the sort can change along the series. A product can fall back until its by-product leaves, or until a further step uses it up, which is assumed to take a second. An H atom that splits off an arriving molecule on a metal is assumed not to return. The layer is one packing in a small periodic cell, on an ideal slab, and a missing molecule repeats in every cell. A real layer has a range of gaps, and boundaries and dirt, and can spread aside to make room. A co-reactant can also change it, as by hydrolysing a silane's remaining ligands. So these numbers don't say whether a real film grows. No barrier in a layer has been checked against a measurement. Forty cases on layers were searched again, from another seed and with twice the effort. In r²SCAN+rVV10, 76 bound states moved by 0.06 eV on average (5% of the binding), and three were lower by 0.2 to 0.9 eV. 126 reactions' tops moved by 0.15 eV (13% of their mean distance from the gas's level): 12 were lower by 0.2 to 1.3 eV, and 14 higher by 0.2 to 1.0. So the fastest rate at 250 °C moved over a hundredfold on 17 of 75 faces. Both searches share their potentials and their rules for sites, and can miss the same path. These are calculated steps on ideal slabs, and no forecast of whether or where a film grows, even where the methods agree. A rule that we built on such steps called 22 of 50 published cases of selective deposition rightly (44%), where always saying “no selectivity” gets 25."], "members": [{"member": "bare TiN(100)", "note": "It's held by a transfer of charge, with no bond, and so this depends on its coverage.", "r²SCAN+rVV10": -0.88, "rev-vdW-DF2": -0.72, "optB88-vdW": -0.89}, {"member": "bare W(110)", "r²SCAN+rVV10": -3.04, "rev-vdW-DF2": -2.35, "optB88-vdW": -2.54}]}, {"quantity": "the energy of the fastest reaction's top on the full layer, from the reactants, in eV"}, {"quantity": "the whole precursor's adsorption energy on the layer with one molecule missing, in eV", "methods_and_checks": ["Plane-wave PAW DFT on slabs in the DFT code. Learned potentials proposed the structures, r²SCAN+rVV10 converged them, and any other method is a single point on those. Energies have no zero-point terms. Each member has the fastest of its searched reactions, by transition-state theory at 250 °C and 10 Pa, so the sort can change along the series. A product can fall back until its by-product leaves, or until a further step uses it up, which is assumed to take a second. An H atom that splits off an arriving molecule on a metal is assumed not to return. The layer is one packing in a small periodic cell, on an ideal slab, and a missing molecule repeats in every cell. A real layer has a range of gaps, and boundaries and dirt, and can spread aside to make room. A co-reactant can also change it, as by hydrolysing a silane's remaining ligands. So these numbers don't say whether a real film grows. No barrier in a layer has been checked against a measurement. Forty cases on layers were searched again, from another seed and with twice the effort. In r²SCAN+rVV10, 76 bound states moved by 0.06 eV on average (5% of the binding), and three were lower by 0.2 to 0.9 eV. 126 reactions' tops moved by 0.15 eV (13% of their mean distance from the gas's level): 12 were lower by 0.2 to 1.3 eV, and 14 higher by 0.2 to 1.0. So the fastest rate at 250 °C moved over a hundredfold on 17 of 75 faces. Both searches share their potentials and their rules for sites, and can miss the same path. These are calculated steps on ideal slabs, and no forecast of whether or where a film grows, even where the methods agree. A rule that we built on such steps called 22 of 50 published cases of selective deposition rightly (44%), where always saying “no selectivity” gets 25."], "members": [{"member": "bare TiN(100)", "r²SCAN+rVV10": -3.77, "rev-vdW-DF2": -2.75, "optB88-vdW": -3.18}, {"member": "bare W(110)", "r²SCAN+rVV10": -4.45, "rev-vdW-DF2": -3.85, "optB88-vdW": -3.98}]}, {"quantity": "the energy of the fastest reaction's top on the layer with one molecule missing, from the reactants, in eV"}]}